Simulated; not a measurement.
{"series": "The slip by 1/3[-1 2 -1 0] on (1 0 -1 0) in wurtzite AlN, by biaxial strain", "what_changes": "the biaxial strain", "about": "These values are gathered from the members' own records, and the series may have further members that aren't given here. A pair of members is compared in the methods that have both. The methods disagree on it if two put it in opposite orders, each by more than any stated margin, and it's otherwise too close to tell if one is within that margin. Signs are counted likewise. A percentage is null where the mean size is within the margin. Agreement between methods doesn't show that they're right.", "quantities": [{"quantity": "the highest energy on the straight path, in mJ/m²", "methods_and_checks": [{"for": ["−2% of biaxial strain", "+2% of biaxial strain"], "about": "r²SCAN relaxed a member in the DFT code, with plane waves and PAW, and any other functional is a single point on that structure, scaled to its own volume but for HSE06 and TASK. The strain lies in the fault's plane, and the crystal is free along the normal. The energy of slip hasn't been checked against measurements. The effect of strain or of carriers hasn't been checked against measurements."}, {"for": ["none"], "about": "r²SCAN relaxed a member in the DFT code, with plane waves and PAW, and any other functional is a single point on that structure, scaled to its own volume but for HSE06 and TASK. The energy of slip hasn't been checked against measurements."}], "members": [{"member": "−2% of biaxial strain", "r2SCAN": 2466.0, "HSE06": 2446.0, "PBEsol": 2161.0, "LDA": 2247.0}, {"member": "none", "r2SCAN": 2767.0, "HSE06": 2760.0, "PBEsol": 2468.0, "LDA": 2570.0}, {"member": "+2% of biaxial strain", "r2SCAN": 2990.0, "HSE06": 2995.0, "PBEsol": 2700.0, "LDA": 2815.0}], "agreement": {"margin": 5.0, "all methods": {"on_each_member's_sign": {"agree": 3, "disagree": 0}, "on_each_pair's_order": {"agree": 3, "disagree": 0}}, "HSE06 against r2SCAN": {"on_each_member's_sign": {"agree": 3, "disagree": 0}, "on_each_pair's_order": {"agree": 3, "disagree": 0}, "mean_difference": -7.33, "mean_absolute_difference_as_percent_of_the_mean_size": 0.4, "mean_absolute_difference_in_changes_between_members_as_percent_of_their_mean_size": 4.8}, "PBEsol against r2SCAN": {"on_each_member's_sign": {"agree": 3, "disagree": 0}, "on_each_pair's_order": {"agree": 3, "disagree": 0}, "mean_difference": -298.0, "mean_absolute_difference_as_percent_of_the_mean_size": 10.9, "mean_absolute_difference_in_changes_between_members_as_percent_of_their_mean_size": 2.9}, "LDA against r2SCAN": {"on_each_member's_sign": {"agree": 3, "disagree": 0}, "on_each_pair's_order": {"agree": 3, "disagree": 0}, "mean_difference": -197.0, "mean_absolute_difference_as_percent_of_the_mean_size": 7.2, "mean_absolute_difference_in_changes_between_members_as_percent_of_their_mean_size": 8.4}}}]}